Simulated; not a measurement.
{"property": "ideal shear strength", "host": "Rh2Si", "host_structure": "Co2Si-type", "load": "shear on (0 1 0) along [0 0 1]", "series": ["Ideal strengths of Co2Si-type Rh2Si", "The ideal strength of Co2Si-type crystals in shear on (0 1 0) along [0 0 1]"], "definition": "The crystal's (0 1 0) planes, whose normal is z, are sheared evenly towards [0 0 1], which is x, with its atoms and the other five stresses relaxed. The ideal strength is the first peak of the true stress against the engineering strain, along a path that keeps the cell's periodicity and the symmetry that the load leaves. It is an upper bound for a crystal with no defects, and real ones usually fail far below it.", "method": "r²SCAN, PBEsol and RPBE each relaxed the crystal and followed its own path, in VASP 6.6.1 (a patched build), in a cell of 12 atoms with 648 k-points and Methfessel–Paxton smearing of 0.2 eV. All values are from plane waves to 600 eV and the PAW datasets Rh_sv_GW and Si. Stresses were corrected for the basis's Pulay stress. An optimiser of ours relaxed whatever the load's symmetry leaves free, until what was left should change the stress by about 1% or 0.02 GPa, though a point, even the peak, can be some 6% high where the crystal is about to give way. The highest point was then nudged, within that symmetry, and relaxed again more tightly. A fall of under 2% or 0.12 GPa isn't counted as a peak. The peak is the highest calculated point, so its strain can be off by half a step, and its stress can be about 2% low. The runs had no spin, and at the highest stress a start from parallel moments found no lower state. r²SCAN's path was tested near its highest stress, and further back if it was unstable there. The test took the phonons by finite displacements (Phonopy), at Γ alone, and long waves in every direction from the elastic constants under that stress. It misses instabilities at other wavevectors, and any that has healed by that strain. Wavevectors are in the conventional cell's reciprocal vectors. There is no spin–orbit coupling, zero-point motion or temperature.", "known_errors": "On the cases calculated so far, the main method missed its check against published measurements, most of them taken from abstracts or at second hand: a crystal's lowest limit in shear differed from the stress at an indenter's first pop-in by 38% (1.9 GPa) at the median of 22 crystals, and was the higher in 12, and the order was right in 83% of the pairs whose measurements differ by over 30%. In a sample of cases, a finer k-mesh with less smearing moved most peaks by under 1%, but several metals' by up to 7%. Where a curve pauses, the mesh can also decide whether that pause counts as the first peak, and so change the value severalfold. Single points in a second code, our DFT code, on the same structures gave most peak stresses within 2%, and all over 1 GPa within 6%. A metal's first slope is less certain than its peak. ", "doubts": ["Some of these results are doubtful; see the notes after them."], "peak_stress_GPa": {"r2SCAN": 9.84, "PBEsol": 11.0, "RPBE": 8.98}, "agreement": "The methods span 2.02 GPa, or 20% of their mean size.", "strain_at_the_peak_percent": {"r2SCAN": 28.0, "PBEsol": 15.3, "RPBE": 24.5}, "how_the_path_ends": {"r2SCAN and PBEsol": "The stress passes through a smooth peak.", "RPBE": "The stress falls steeply or the crystal gives way between the peak and a strain of 24.9%."}, "earlier_instability": "In r²SCAN no tested phonon or long wave is clearly unstable at a strain of 21.0%, where the stress is 97% of its highest.", "peak_stress_over_modulus_under_this_load_r2SCAN": 0.102, "unstrained_crystal": {"space_group": "Pnma (62)", "conventional_cell_to_which_the_indices_refer": {"r2SCAN": {"a_ang": 5.464, "b_ang": 3.922, "c_ang": 7.359}, "PBEsol": {"a_ang": 5.357, "b_ang": 3.923, "c_ang": 7.401}, "RPBE": {"a_ang": 5.531, "b_ang": 3.975, "c_ang": 7.447}}, "modulus_under_this_load_from_the_elastic_constants_r2SCAN_GPa": 97, "the_same_from_a_parabola_through_the_path's_first_three_points_r2SCAN_GPa": 98, "structure_r2SCAN": {"cell_ang": [[0.0, 5.464, 0.0], [0.0, 0.0, 3.922], [7.359, 0.0, 0.0]], "atoms_ang": ["Rh 5.120 0.146 0.980", "Rh 1.440 2.586 2.941", "Rh 2.239 5.318 2.941", "Rh 5.919 2.878 0.980", "Rh 0.514 0.866 0.980", "Rh 4.193 1.866 2.941", "Rh 6.845 4.599 2.941", "Rh 3.166 3.598 0.980", "Si 0.784 3.955 0.980", "Si 4.464 4.241 2.941", "Si 6.575 1.509 2.941", "Si 2.895 1.223 0.980"]}}, "path_r2SCAN": {"columns": ["strain_percent", "stress_GPa", "energy_meV_per_atom", "volume_change_percent", "strain_along_z_percent", "the_Rh–Rh_bond_that_stretches_most_ang"], "rows": ["0.0 | 0.0 | 0.0 | 0.0 | 0.0 | 2.801", "1.4 | 1.35 | 0.8 | 0.0 | 0.0 | 2.818", "3.5 | 3.32 | 4.8 | 0.1 | 0.1 | 2.849", "7.0 | 6.28 | 18.8 | 0.4 | 0.5 | 2.907", "10.5 | 8.42 | 40.5 | 1.0 | 1.0 | 2.975", "12.2 | 9.01 | 53.5 | 1.4 | 1.1 | 3.018", "14.0 | 9.04 | 67.2 | 1.9 | 1.0 | 3.072", "17.5 | 9.2 | 94.5 | 2.8 | 1.1 | 3.171", "21.0 | 9.5 | 122.0 | 3.5 | 1.6 | 3.28", "24.5 | 9.76 | 149.9 | 4.1 | 2.4 | 3.38", "28.0 | 9.84 | 177.7 | 4.6 | 3.4 | 3.472", "31.5 | 9.63 | 204.7 | 5.0 | 4.6 | 3.544"]}, "tests_of_stability_r2SCAN": {"columns": ["strain_percent", "lowest_phonon", "stiffness_of_the_softest_long_wave_GPa"], "rows": ["21.0 | 1.70 THz at Γ | 8.6"]}, "path_PBEsol_strain_percent_and_stress_GPa": "0.0 0.0; 1.4 1.46; 3.5 3.61; 7.0 6.85; 10.5 9.36; 12.2 10.3; 14.0 10.9; 15.3 11.0; 17.5 10.6", "path_RPBE_strain_percent_and_stress_GPa": "0.0 0.0; 1.4 1.2; 3.5 2.95; 7.0 5.58; 10.5 7.54; 14.0 8.34; 15.8 8.39; 17.5 8.47; 21.0 8.81; 24.5 8.98", "at_the_highest_stress_r2SCAN": {"space_group": "P2_1/c (14)", "stresses_xx_yy_zz_yz_xz_xy_GPa_tension_positive": [-0.01, 0.0, 0.0, 0.0, 9.84, 0.0], "bonds_in_the_cell_with_their_lengths_unstrained_and_here_ang": ["4 Rh–Rh: 2.80 to 3.47", "4 Rh–Si: 2.80 to 3.34", "4 Rh–Si: 2.48 to 2.75", "4 Rh–Si: 2.44 to 2.68", "4 Rh–Rh: 2.85 to 3.09", "4 Rh–Rh: 2.77 to 2.96", "2 Rh–Rh: 2.81 to 2.99", "8 more sets", "4 Rh–Rh: 2.80 to 2.66", "4 Rh–Si: 2.47 to 2.34", "4 Rh–Si: 2.80 to 2.46"], "new_neighbours_ang": ["2 Rh–Rh: 2.84"], "structure": {"cell_ang": [[0.0, 5.657, 0.0], [1.098, 0.0, 4.053], [7.193, 0.0, 0.0]], "atoms_ang": ["Rh 5.054 0.189 0.952", "Rh 2.006 2.639 2.979", "Rh 3.237 5.468 3.101", "Rh 6.285 3.018 1.074", "Rh 0.684 0.873 1.001", "Rh 4.829 1.956 3.027", "Rh 7.607 4.785 3.052", "Rh 3.462 3.701 1.026", "Si 1.126 4.164 0.870", "Si 5.271 4.322 2.897", "Si 7.165 1.493 3.183", "Si 3.020 1.335 1.156"]}}, "notes_on_the_results": {"doubts": ["The functionals peak at very different strains, so they may not fail in the same way."]}, "run_times": ["r²SCAN relaxation of the crystal, in VASP (12 atoms): 3,504 s on 32 vCPUs (AMD EPYC).", "r²SCAN relaxations along the path, in VASP, 7 runs (12 atoms): 1,256 to 2,277 s each on 32 vCPUs (AMD EPYC, Intel Xeon).", "r²SCAN single point at the peak, and a trial of moments, in VASP (12 atoms): 2,481 s on 32 vCPUs (AMD EPYC).", "r²SCAN phonons and stiffness of the unstrained crystal, in VASP (24 atoms): 9,177 s on 32 vCPUs (AMD EPYC).", "r²SCAN phonons and stiffness of the strained crystal, in VASP (12 atoms): 10,711 s on 32 vCPUs (AMD EPYC).", "PBEsol relaxation of the crystal, in VASP (12 atoms): 692 s on 32 vCPUs (AMD EPYC).", "PBEsol relaxations along the path, in VASP, 3 runs (12 atoms): 1,194 to 1,254 s each on 32 vCPUs (AMD EPYC, Intel Xeon).", "RPBE relaxation of the crystal, in VASP (12 atoms): 520 s on 32 vCPUs (Intel Xeon).", "RPBE relaxations along the path, in VASP, 7 runs (12 atoms): 1,225 to 1,729 s each on 32 vCPUs (AMD EPYC, Intel Xeon)."]}